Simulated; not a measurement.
{"formula": "Ta3Se2", "space_group": "Aem2", "property": "Bader charges", "method": {"name": "r²SCAN+rVV10, with Bader's analysis of the density", "program": "our DFT code", "known_error": "In our tests on over 100 crystals, our DFT code's and VASP's mean charges of an element differed by 0.01 e in the median, and by about 0.3 e at most, in perchlorates, where our DFT code's match a calculation with all the electrons."}, "notes": ["Sites are numbered by element in the order of the structure's list, and are given only where an element's atoms differ by 0.05 e or more.", "A Bader charge is not an oxidation state: in a salt it's usually smaller, and in an alloy it also counts how the atoms share the space.", "Our own script averages the atoms' charges, and gives any maximum of the density on a bond between two like atoms of a non-metal or metalloid to those atoms.", "The values leave out spin–orbit coupling.", "The remaining notes are on the crystal's structure and ground state.", "The ground state's band edges weren't searched for again with spin–orbit coupling, so its gap with that may be too wide. The ground state's two gaps alone don't show whether spin–orbit coupling has inverted the bands."], "caution": "The crystal's structure or ground state is in some doubt; see the notes after the results.", "values": {"mean_charges_e": {"Ta": 0.63, "Se": -0.94}, "charges_of_unlike_sites_e": {"Ta1": 0.3, "Ta2": 0.68, "Ta3": 0.8, "Ta4": 0.59, "Se1": -0.92, "Se2": -0.97}, "mean_basin_volumes_Å3": {"Ta": 17.0, "Se": 24.0}}, "structure": {"cell": {"a": 7.687, "b": 18.006, "c": 5.716}, "sites": [["Ta", "4c", 0.004, 0.25, 0], ["Ta", "4c", 0.337, 0.25, 0.264], ["Ta", "8d", 0.1008, 0.1157, 0.2526], ["Ta", "8d", 0.2738, 0.172, 0.7477], ["Se", "8d", 0.1741, 0.0423, 0.876], ["Se", "8d", 0.4182, 0.1159, 0.3782]], "relaxed_in": "r²SCAN+rVV10", "starting_structure": "a guess, made by putting other elements into another crystal's structure, and relaxing or resizing it with learned potentials"}, "ground_state": {"method": "r²SCAN+rVV10", "program": "our DFT code", "energy_above_hull_meV_per_atom": 0, "magnetic_order": "none"}, "notes_on_the_results": {"notes": ["The remaining notes are on the crystal's structure and ground state.", "The crystal's relaxation moved far from the starting structure.", "The crystal's strongest bonds, judged by their lengths, formed layers before its relaxation, and now form a three-dimensional network.", "In r²SCAN+rVV10, a gap as narrow as this crystal's is often half the real one, or less."]}, "run_times": {"this_property": ["Our DFT code, r²SCAN+rVV10 single point with Bader charges (20 atoms, 120 k-points): 59 s on 16 vCPUs (AMD EPYC)."]}}